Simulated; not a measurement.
{"capacitor": "A film of polar (Pca2₁) Hf₀.₅Zr₀.₅O₂ (001), 8 cation planes thick, at the polar bulk's lattice, between Mo(110) electrodes, polarised upwards, with one O vacancy between cation planes 4 and 5, on a site that is fourfold in the bulk", "model": "It's a periodic stack at 0 K, which starts as one domain with abrupt, coherent interfaces, though the search may move their outermost anions. One slab of the electrode joins the film's top to the next image's bottom, which shorts the capacitor. The cell's area is 79.2 Å², each plane has 6 of the film's cations, and the electrodes are strained onto it. The alloy is one ordered arrangement, with the same composition in every layer, so its gap can differ from a random alloy's. Unless a change is named, the film starts stoichiometric, with each face ending in half of a plane of O, one for each outermost cation. Polarisation is counted from the cubic fluorite's, with every O kept between its two planes of cations.", "method": "Plane-wave PAW DFT in VASP 6.6.1 at 520 eV, with 2 irreducible k-points, Gaussian smearing of 0.15 eV and no spin. For each face the learned potential PET-MAD proposed structures, from a basin-hopping search of the registry and the outermost atoms' places, at one orientation of the electrode. Where it found several low ones, they were ranked by three DFT steps each, in a film of 6 cation planes whose middle was held as in the bulk. The whole stack's atoms and its third cell vector were then relaxed in r²SCAN+rVV10, with PET-MAD proposing the steps. Every other method is a single point on that structure. In that relaxed stack PET-MAD tried 6 anions to take. After three DFT steps its best starts had 0.02 eV, 0.07 eV and 0.00 eV (from the unrelaxed site) over the one that was relaxed in r²SCAN+rVV10, as a neutral cell. The defect repeats every 79 Å² (1.3×10¹⁴ cm⁻²), with its nearest image 5.2 Å away. A defect can trade electrons with the electrodes, and a charged one is then a sheet of charge, which can cost more than a dilute one would. The O goes to O₂ at 0 K, with no zero-point energy or correction of the molecule's binding. Where atoms took each other's sites, the defect is given where it ended. The emptied site is carried with the cation planes beside it. The bands' shifts are those of the electrostatic potential at the cations. A barrier is the distance from the Fermi level to the film's band edge, extrapolated to its outermost cations along the straight line of the electrostatic potential at its middle's atoms, whose slope is the field. In a polar (001) fluorite that line is fitted with a tail from each face, which falls to 31% a plane, so its field is the one that the middle would have without the faces' distortions. r²SCAN+rVV10's edges are those of a crystal that repeats the film's middle, on a Γ-centred mesh and without spin–orbit coupling. A layer's offset is null where it lacks a fifth or more of the bulk's anions.", "known_errors": "These energies have no measured values to be checked against. Faces of nearly the same energy can have very different barriers, and the search can miss a lower one. Between HfO₂, Hf₀.₅Zr₀.₅O₂ and ZrO₂ on one electrode, beyond the usual shift between those films, 30% of the barriers differed by over 0.25 eV (14% of their mean), and the worst by 2.5 eV, which can reverse the change on switching. So such a difference may come from the face that was found, and not from the film or electrode.", "numerical_checks": "The relaxation took 4 DFT points, and left a largest force of 0.022 eV/Å. A single point with spin ended with no moment over 0.05 µB.", "the_film's_bulk": {"lattice": "stress-free", "atoms_in_its_cell": 12, "that_cell's_r²SCAN+rVV10_edges_A": [5.245, 5.035, 5.057], "angles_deg": [90.0, 90.0, 90.0], "gaps_eV": {"r²SCAN+rVV10": 4.59, "PBEsol": 4.03, "LDA": 3.97, "RPBE": 4.14, "TASK": 5.33, "HSE06": 5.75}, "the_polar_phase's_r²SCAN+rVV10_polarisation_across_the_film_uC_per_cm2": 54.7, "its_PBEsol_optical_permittivity": 5.22}, "the_electrodes": {"crystal": "bcc Mo", "face": "Mo(110)", "r²SCAN+rVV10_bulk_a_b_c_A": [3.14, 3.14, 3.14], "principal_strains_to_fit_the_film_percent": [2.6, 0.7], "atomic_planes": 5, "atoms_in_its_first_plane": {"Mo": 11}}, "energy_to_make_it_eV": {"r²SCAN+rVV10": 6.56, "PBEsol": 6.06, "LDA": 6.53, "RPBE": 5.57, "the_methods_agree_in_sign": "yes", "PBEsol_on_a_finer_k-mesh": 6.06}, "without_the_defect": {"outcome": "It stays polar, with 98% of the bulk's polarisation across its middle.", "r²SCAN+rVV10_barriers_at_the_bottom_and_top_eV": {"for_electrons": [1.57, 1.49], "for_holes": [3.03, 3.11]}, "r²SCAN+rVV10_upward_field_MV_per_cm": -0.4}, "r²SCAN+rVV10_surroundings": {"the_emptied_site": {"height_above_the_bottom_cation_plane_A": 8.8, "its_nearest_atoms_before_A": "Zr 2.14; Zr 2.15; Hf 2.22; Hf 2.23; O 2.53; O 2.54; O 2.54; O 2.63", "and_after_A": "Zr 2.11; Zr 2.13; Hf 2.21; Hf 2.27; O 2.44; O 2.45; O 2.49; O 2.58"}, "electrons_that_the_electrode's_own_atoms_gain_at_the_bottom_and_top_by_Bader": [-0.01, 0.0], "cation_planes_from_the_bottom": {"height_A": [0.0, 2.5, 5.04, 7.56, 10.08, 12.6, 15.12, 17.61], "cations'_offset_above_their_layer's_anions_A": [null, 0.27, 0.28, 0.28, 0.29, 0.29, 0.29, null], "that_offset_in_the_bulk_A": [0.29, 0.29, 0.29, 0.29, 0.29, 0.29, 0.29, 0.29], "states_at_the_Fermi_level_per_eV_and_cation": [0.097, 0.0057, 0.00043, 0.0023, 0.0019, 0.00073, 0.0086, 0.17], "cations'_mean_Bader_charge_e": [2.45, 2.67, 2.67, 2.54, 2.59, 2.67, 2.66, 2.27], "that_offset_without_the_defect_A": [null, 0.27, 0.28, 0.28, 0.29, 0.29, 0.28, null], "the_defect's_shift_of_the_bands_against_the_Fermi_level_eV": [0.0, 0.01, 0.01, 0.1, 0.11, 0.01, 0.0, 0.0]}}, "r²SCAN+rVV10_structure": {"formula": "O95Hf24Zr24Mo55", "cell_A": [[5.245, 0.0, 0.0], [0.005, 15.105, 0.0], [1.449, 2.661, 31.628]], "only_these_atoms_are_printed": "those within 4.5 Å of the defect", "the_emptied_site_x_y_z_A": [3.87, 3.61, 8.8], "atoms_x_y_z_A": "Zr 2.48 2.61 5.03; Hf 5.08 4.96 5.04; O 3.34 0.89 5.70; O 0.71 1.62 5.71; O 3.34 5.93 5.71; O 1.40 3.99 6.25; O 4.03 3.59 6.36; Hf 0.22 2.61 7.52; Zr 2.82 15.05 7.56; Zr 2.77 4.97 7.59; O 2.02 1.71 8.17; O 4.56 5.94 8.24; O 1.93 6.70 8.25; O 4.59 0.95 8.26; O 1.18 3.98 8.80; Hf 5.07 4.99 10.05; Zr 2.48 2.65 10.06; Hf 5.09 15.05 10.09; Zr 2.45 7.67 10.10; O 3.30 0.89 10.70; O 0.69 1.67 10.72; O 0.66 6.72 10.75; O 3.31 5.96 10.75; O 4.03 3.59 11.24; O 1.39 4.04 11.32; Hf 0.19 2.66 12.56; Zr 2.80 4.99 12.60"}, "run_times": ["r²SCAN+rVV10 relaxation of the film's bulk crystal in VASP (12 atoms): 974 s on 32 vCPUs (AMD EPYC).", "r²SCAN+rVV10, PBEsol, LDA, RPBE, TASK band edges of the film's bulk crystal in VASP (12 atoms): 110 s on 32 vCPUs (AMD EPYC).", "HSE06 band edges of the film's bulk crystal in VASP (12 atoms): 2,856 s on 32 vCPUs (AMD EPYC).", "r²SCAN+rVV10 Berry phases and PBEsol optical permittivity of the film's bulk crystal in VASP (12 atoms): 1,084 s on 32 vCPUs (AMD EPYC).", "r²SCAN+rVV10 relaxation of an electrode's bulk crystal in VASP (2 atoms): 164 s on 16 vCPUs (AMD EPYC).", "r²SCAN+rVV10 relaxation and single points of a molecule in VASP (2 atoms): 313 s on 16 vCPUs (AMD EPYC).", "search for an interface's structure with the learned potential PET-MAD, 2 runs (127 atoms): 973 to 1,125 s each on 32 vCPUs (AMD EPYC).", "first relaxation of a capacitor with the learned potential PET-MAD, 8 runs (163 to 199 atoms): 22 to 30 s each on 8 vCPUs (AMD EPYC).", "r²SCAN+rVV10 relaxation of a capacitor in VASP, with steps from PET-MAD, 11 runs (163 to 199 atoms): 1,521 to 5,478 s each on 32 vCPUs (AMD EPYC, Intel Xeon).", "search for a defect's site with the learned potential PET-MAD (199 atoms): 104 s on 32 vCPUs (AMD EPYC).", "r²SCAN+rVV10 single point of a capacitor in VASP, with Bader charges by critic2, 2 runs (198 to 199 atoms): 1,980 to 2,092 s each on 32 vCPUs (AMD EPYC, Intel Xeon).", "PBEsol, LDA, RPBE single points of a capacitor in VASP, 2 runs (198 to 199 atoms): 1,342 to 2,089 s each on 32 vCPUs (AMD EPYC, Intel Xeon).", "PBEsol single point of a capacitor in VASP, 2 runs (198 to 199 atoms): 1,219 to 1,332 s each on 32 vCPUs (AMD EPYC, Intel Xeon).", "r²SCAN+rVV10 single point of a capacitor with spin in VASP, 2 runs (198 to 199 atoms): 4,249 to 4,545 s each on 32 vCPUs (AMD EPYC).", "TASK single point of a capacitor in VASP (199 atoms): 3,344 s on 32 vCPUs (AMD EPYC).", "r²SCAN+rVV10 band edges and Berry phase of a crystal that repeats the film's middle in VASP (12 atoms): 83 s on 32 vCPUs (AMD EPYC)."]}